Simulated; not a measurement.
{"formula": "Pt(NO3)2", "space_group": "P2_1/c", "property": "Bader charges", "method": {"name": "r²SCAN+rVV10, with Bader's analysis of the density", "program": "our DFT code", "known_error": "In our tests on over 100 crystals, our DFT code's and VASP's mean charges of an element differed by 0.01 e in the median, and by about 0.3 e at most, in perchlorates, where our DFT code's match a calculation with all the electrons."}, "notes": ["Sites are numbered by element in the order of the structure's list, and are given only where an element's atoms differ by 0.05 e or more.", "A Bader charge is not an oxidation state: in a salt it's usually smaller, and in an alloy it also counts how the atoms share the space.", "Our own script averages the atoms' charges, and gives any maximum of the density on a bond between two like atoms of a non-metal or metalloid to those atoms.", "The values leave out spin–orbit coupling.", "The remaining notes are on the crystal's structure and ground state.", "In our tests on compounds of Rh, Ir, Pd, Pt or Au with oxygen or a halogen, the gap in r²SCAN+rVV10 was typically 30 to 50% narrower than HSE06's, which may itself be too wide.", "With spin–orbit coupling a gap in r²SCAN+rVV10 is usually too narrow, so it needn't be nearer the real one than the gap without."], "caution": "The crystal's structure or ground state is in some doubt; see the notes after the results.", "structure": {"cell": {"a": 4.717, "b": 5.834, "c": 8.16, "beta": 107.43}, "sites": [["Pt", "2a", 0, 0, 0], ["N", "4e", 0.2938, 0.183, 0.3277], ["O", "4e", 0.038, 0.1906, 0.2107], ["O", "4e", 0.3242, 0.1911, 0.9606], ["O", "4e", 0.4989, 0.0682, 0.3169]], "relaxed_in": "r²SCAN+rVV10", "starting_structure": "a guess, made by putting other elements into another crystal's structure, and relaxing or resizing it with learned potentials"}, "values": {"mean_charges_e": {"Pt": 1.09, "N": 0.89, "O": -0.48}, "charges_of_unlike_sites_e": {"O1": -0.51, "O2": -0.51, "O3": -0.42}, "mean_basin_volumes_Å3": {"Pt": 19.0, "N": 5.6, "O": 12.7}}, "ground_state": {"method": "r²SCAN+rVV10", "program": "our DFT code", "energy_above_hull_meV_per_atom": 80, "magnetic_order": "none"}, "notes_on_the_results": {"notes": ["The remaining notes are on the crystal's structure and ground state.", "Learned potentials relaxed some other structures of this formula and put them higher, and DFT didn't calculate them, so one may still be lower."]}, "run_times": {"this_property": ["Our DFT code, r²SCAN+rVV10 single point with Bader charges (18 atoms, 200 k-points): 13 s on 16 vCPUs (Intel Xeon)."]}}